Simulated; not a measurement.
{"material": "amorphous Si₇₃Ta₂₇ oxide", "family": "silicate, aluminate and oxynitride glasses", "design": {"Al": 0, "Mg": 0, "Sr": 0, "La": 0, "Y": 0, "Sc": 0, "Ta": 27, "Ti": 0, "nitrogen": 0}, "nominal_atomic_percent": {"Si": 23.29, "Ta": 8.61, "O": 68.1}, "method": "One small cell of this glass, which a learned potential quenched from the melt. r²SCAN in the DFT code relaxed the atoms without spin, in a cell whose volume the potential had set, and HSE06 was run on the result. A gap lies between a cell's highest filled and lowest empty levels at Γ, so tail and defect states count. The formation energy is from the elements' crystals and O₂ and N₂ molecules, with no correction. The quench is many orders of magnitude faster than any real melt's, and the glass has no hydrogen or pores, so a deposited film may be denser or lighter. This composition may crystallise or unmix when it is really melted.", "check_against_measurements": "None of these values has been checked against measurements.", "atoms_in_the_cell": {"O": 53, "Si": 19, "Ta": 6}, "shows_crystalline_order": false, "formation_energy_ev_per_atom": -2.911, "r2scan_gap_ev": 3.275, "hse06_gap_ev": 4.352, "relaxation": {"converged": true, "steps": 9, "energy_change_ev": -0.325, "largest_force_left_ev_per_angstrom": 0.031}, "structure_from_the_learned_potential": {"cubic_cell_side_angstrom": 10.688, "positions_angstrom": {"O": [[4.755, 6.215, 1.549], [9.2, 2.691, 9.715], [7.51, 7.809, 1.254], [3.182, 2.811, 5.265], [5.883, 3.794, 3.398], [0.831, 3.824, 6.046], [0.493, 7.968, 3.977], [9.478, 0.316, 8.333], [5.143, 2.544, 9.496], [0.613, 9.763, 1.961], [7.207, 0.863, 2.283], [4.897, 6.183, 4.467], [1.299, 7.123, 9.019], [3.125, 7.947, 5.425], [6.951, 3.685, 7.987], [9.512, 6.776, 2.405], [7.608, 9.38, 3.624], [0.83, 1.817, 8.618], [6.595, 8.393, 5.919], [8.731, 9.871, 6.072], [2.626, 2.819, 10.216], [9.026, 4.463, 6.697], [4.823, 6.916, 7.089], [7.104, 10.162, 10.639], [0.132, 6.29, 6.941], [4.682, 10.602, 9.745], [6.723, 0.842, 8.372], [4.703, 1.908, 1.537], [7.166, 5.978, 3.121], [2.544, 8.059, 2.395], [8.823, 7.481, 4.928], [0.004, 4.24, 1.186], [5.199, 9.249, 1.904], [3.475, 7.978, 10.231], [2.499, 0.481, 0.769], [6.278, 8.801, 8.485], [6.761, 4.794, 5.556], [7.277, 6.374, 7.606], [8.125, 5.187, 0.718], [2.771, 8.987, 7.89], [0.587, 9.968, 6.584], [2.049, 10.011, 4.203], [10.507, 0.721, 0.109], [9.783, 8.4, 8.083], [10.322, 5.467, 4.527], [9.575, 6.151, 9.405], [2.955, 5.377, 5.967], [2.737, 3.469, 7.759], [1.264, 9.434, 10.043], [5.054, 1.173, 4.377], [0.664, 4.36, 9.192], [3.499, 0.362, 6.298], [5.261, 2.257, 6.768]], "Si": [[10.12, 1.393, 9.357], [3.965, 6.602, 5.742], [6.223, 10.247, 9.259], [7.943, 8.818, 5.123], [8.052, 6.353, 1.811], [10.501, 6.964, 8.387], [2.435, 3.889, 6.234], [4.23, 1.66, 5.716], [1.417, 8.984, 3.137], [1.048, 10.471, 0.566], [6.169, 5.245, 4.127], [9.97, 6.916, 3.932], [6.058, 2.337, 8.175], [2.224, 8.397, 9.271], [7.484, 4.861, 7.005], [6.261, 7.639, 7.33], [9.812, 9.813, 7.29], [1.684, 3.169, 8.948], [10.409, 5.0, 6.076]], "Ta": [[7.024, 9.555, 1.778], [2.364, 9.575, 6.091], [9.744, 4.455, 10.424], [4.049, 7.787, 1.327], [5.894, 1.991, 2.943], [3.91, 1.49, 10.565]]}}, "structure_relaxed_by_dft": {"cubic_cell_side_angstrom": 10.688, "positions_angstrom": {"O": [[4.847, 6.348, 1.572], [9.201, 2.608, 9.794], [7.524, 7.85, 1.303], [3.187, 2.882, 5.249], [5.938, 3.821, 3.411], [0.817, 3.831, 6.025], [0.565, 7.855, 3.953], [9.448, 0.254, 8.376], [5.054, 2.522, 9.424], [0.646, 9.698, 1.998], [7.095, 0.967, 2.282], [4.859, 6.184, 4.483], [1.378, 7.035, 8.884], [3.131, 7.969, 5.492], [6.936, 3.715, 8.021], [9.516, 6.753, 2.378], [7.633, 9.445, 3.632], [0.803, 1.733, 8.648], [6.648, 8.372, 5.897], [8.759, 9.88, 6.078], [2.543, 2.781, 10.21], [9.002, 4.41, 6.71], [4.867, 6.941, 7.102], [7.167, 10.173, 10.608], [0.058, 6.277, 6.896], [4.738, 10.628, 9.802], [6.718, 0.88, 8.351], [4.529, 2.061, 1.551], [7.173, 6.04, 3.161], [2.653, 8.068, 2.448], [8.879, 7.529, 4.895], [0.028, 4.309, 1.072], [5.286, 9.341, 1.87], [3.517, 7.881, 10.201], [2.509, 0.361, 0.652], [6.307, 8.845, 8.455], [6.745, 4.85, 5.577], [7.317, 6.39, 7.616], [8.094, 5.195, 0.729], [2.775, 9.05, 7.944], [0.609, 10.003, 6.615], [2.038, 9.967, 4.247], [10.504, 0.602, 0.131], [9.837, 8.378, 8.055], [10.232, 5.403, 4.5], [9.607, 6.187, 9.44], [2.957, 5.403, 6.069], [2.692, 3.376, 7.744], [1.225, 9.231, 10.113], [5.0, 1.199, 4.361], [0.557, 4.289, 9.097], [3.475, 0.436, 6.336], [5.29, 2.3, 6.721]], "Si": [[10.102, 1.324, 9.406], [3.966, 6.62, 5.785], [6.251, 10.282, 9.25], [7.983, 8.844, 5.103], [8.044, 6.359, 1.815], [10.526, 6.926, 8.369], [2.407, 3.91, 6.25], [4.209, 1.72, 5.709], [1.465, 8.925, 3.164], [1.044, 10.348, 0.565], [6.166, 5.289, 4.142], [9.979, 6.875, 3.907], [6.042, 2.365, 8.157], [2.252, 8.309, 9.274], [7.485, 4.871, 7.012], [6.311, 7.655, 7.324], [9.828, 9.798, 7.303], [1.603, 3.125, 8.922], [10.363, 4.973, 6.052]], "Ta": [[7.1, 9.617, 1.762], [2.379, 9.614, 6.143], [9.684, 4.443, 10.39], [4.104, 7.879, 1.301], [5.766, 2.049, 2.908], [3.86, 1.514, 10.567]]}}, "run_times": ["a learned potential's quench at 7 K/ps in LAMMPS, 4 melts to a run, 4 runs (398 atoms): 2,898 to 3,028 s each on 4 vCPUs (Intel Xeon).", "a learned potential's quench of 6 small cells in LAMMPS (78 atoms): 227 s on 4 vCPUs (AMD EPYC).", "r²SCAN relaxation, 6 runs (78 to 82 atoms): 28 to 117 s each on 16 vCPUs (AMD EPYC, Intel Xeon).", "r²SCAN single point, 6 runs (78 to 82 atoms): 6 to 15 s each on 16 vCPUs (AMD EPYC, Intel Xeon).", "HSE06 single point, 6 runs (78 to 82 atoms): 13 to 42 s each on 16 vCPUs (AMD EPYC, Intel Xeon)."]}